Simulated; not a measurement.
{"material": "C2/m NbAs₂(10-1) on Fm-3m Rb₂PtCl₆(111)", "family": "metals on semiconductors and insulators", "design": {"substrate": "Rb2PtCl6", "film": "NbAs2", "fit": 1}, "method": "One abrupt interface between two stoichiometric slabs in vacuum, at 0 K, with the film strained to the substrate. Indices are on the axes of each space group's standard setting. Each crystal was relaxed beforehand in r²SCAN+rVV10 in VASP. The learned potential PET-MAD ranked its faces and endings, and with D3 chose the arrangement, and but for magnetic metals and some other magnets set the film's thinning and inner displacements and each slab's far face, which DFT holds as they are. r²SCAN+rVV10 in our DFT code (PAW, 480 eV, dipole correction) relaxed up to 6 Å on each side of the interface, and the same atoms of each slab alone, for up to three pairs of endings. The values are those of the pair with the highest work of separation less the cost of its two cuts, which is the potential's less what the bare slabs gain in DFT. Band edges are those of the unstrained bulk crystals in HSE06, plus any spin–orbit shift from r²SCAN in VASP, lined up by the atoms' potentials in each slab's middle, and followed to the interface along any field there.", "check_against_measurements": {"summary": "The barriers were compared with published measurements on 249 pairs, whatever face was measured and with a pair's two barriers related by its measured gap, and were 0.45 eV off for electrons and 0.53 for holes (root mean square), with the largest misses on wide gaps. Their differences between two substrates under one metal beat predicting none, though for electrons only narrowly without the gaps of over 5 eV, but those between two metals on one substrate didn't: they were 0.44 eV off against 0.38, though 70% of those measured at 0.2 eV or more had the right sign. The works were compared with those of 62 pairs, mostly from liquid drops on ceramics or glass and then raised by 28% (the median by which the solid metals' calculated surface energies exceed their liquids' measured surface tensions), and were 0.76 J/m² too high on average, most of all on nitrides, SiC and diamond, and their differences were worse than predicting none (1.04 against 0.54 J/m²). The dipole is unchecked. Where two metals' barriers were calculated to differ by 0.65 eV or more, the measured difference was typically a third of that, so a ranking of metals is the calculation's, and may not hold in real contacts. The 25 electron barriers that were calculated at 0.6 eV or less, with 1.5 eV or more for holes, were 0.5 eV too low on average. About a fifth of the library was added after this comparison: most of its magnets, ordered alloys and semimetals, every crystal of over 24 atoms, and those with Pr, Nd or a noble gas. Eleven electron barriers with those metals, seven of them Cr's, were then 0.77 eV off, or 0.43 without Cr on BN, which was 2.2 eV too low. Three more were stopped unfinished.", "properties": {"electron barrier": {"bar": "missed, with an error in a change of substrate of 0.63 eV, against a bar of 0.40 and 1.31 for predicting no change", "least_change_taken_as_resolved": "0.65 eV"}, "hole barrier": {"bar": "missed, with an error in a change of substrate of 0.80 eV, against a bar of 0.40 and 1.71 for predicting no change", "least_change_taken_as_resolved": "0.8 eV"}}, "failed": {"a barrier's change between two metals on one substrate": "an error of 0.44 eV, against a bar of 0.40 and 0.38 for predicting no change", "work of separation": "an error in a change of 1.04 J/m², against a bar of 0.45 and 0.54 for predicting no change"}}, "known_limit": "Against measurements of liquid metals on crystals with a gap, this method's works of separation did worse than predicting no change. They are those of ideal, clean faces, and can be many times the measured ones, above all on diamond, SiC and nitrides. Our DFT code often warns that a k-mesh, which is shifted off Γ, lacks the crystal's symmetry. For 107 bulk crystals with that warning, the HSE06 gaps were within 0.1 eV of VASP's. Its effect on the slabs is untested.", "warnings": ["Nothing tests how far the two crystals would react in time, or whether this interface could be grown. Other faces, endings or oxygen contents can give very different values."], "caution": "Some of these results are doubtful; see the notes after them.", "substrate": {"formula": "Rb2PtCl6", "space_group": "Fm-3m", "lattice_lengths_A": [9.836, 9.836, 9.836], "face": "(111)", "cells_in_the_ending": 1, "outer_planes_before_relaxing": "RbCl₃, Pt at 1.4 Å, RbCl₃ at 2.8 Å", "on_the_relaxed_bare_face": "each element's outermost atom lies at a depth of 0.0 Å for Cl, 0.1 Å for Rb and 1.3 Å for Pt", "hse06_gap_eV": 3.02, "r2scan_rvv10_gap_without_spin_orbit_coupling_eV": 2.03, "spin_orbit_coupling_included": true, "bare_ionisation_energy_eV": 7.38, "bare_electron_affinity_eV": 4.36}, "film": {"formula": "NbAs2", "space_group": "C2/m", "lattice_lengths_A": [9.362, 3.405, 7.82], "face": "(10-1)", "cells_in_the_ending": 1, "outer_planes_before_relaxing": "As, As at 0.6 Å, Nb at 1.2 Å, Nb at 1.7 Å", "on_the_relaxed_bare_face": "each element's outermost atom lies at a depth of 0.0 Å for As and 1.1 Å for Nb", "note": "The lattice lengths are the unstrained crystal's, and the bare levels the strained film's.", "bare_work_function_eV": 5.17}, "fit": "4 cells of NbAs₂(10-1) on 3 of Rb₂PtCl₆(111), with [010] along [10-1], in 125.7 Å² and 204 atoms; the film is strained by +3.1% and +2.1% in the plane and −1.3% along its normal", "values": {"electron_barrier_eV": 0.64, "hole_barrier_eV": 2.37, "work_of_separation_J_per_m2": 0.25, "shortest_distance_across_A": 3.18, "interface_dipole_eV": 0.16}, "standard_errors": {"electron_barrier_eV": 0.07, "hole_barrier_eV": 0.07, "interface_dipole_eV": 0.07}, "definitions": {"electron_barrier_eV": "The substrate's conduction edge less the Fermi level.", "hole_barrier_eV": "The Fermi level less the substrate's valence edge.", "work_of_separation_J_per_m2": "The energy to part the interface into two relaxed slabs, with the film still strained.", "shortest_distance_across_A": "The shortest distance between an atom of the substrate and one of the film.", "interface_dipole_eV": "How far joining raises the film's levels against the substrate's, from where a common vacuum level puts them.", "standard_errors": "Rough allowances for tied endings, a field in a slab, charge in r²SCAN's bands or a semimetal's gap on the k-mesh. They aren't statistical, and leave out the method's own error."}, "search": ["the learned potential PET-MAD, with D3's dispersion, relaxed 32 placings, and has a work of separation of 0.39 J/m² for this one", "Rb₂PtCl₆ ends, before relaxing and in one cell of its face, in RbCl₃, Pt at 1.4 Å, RbCl₃ at 2.8 Å", "NbAs₂ ends, before relaxing and in one cell of its face, in As, As at 0.6 Å, Nb at 1.2 Å, Nb at 1.7 Å"], "other_endings": [], "bonding": "shortest distance across 3.18 Å (As–Cl, the film's atom first); contacts within 1.17 times their covalent radii and 0.7 Å of both atoms' shortest: As–Rb 2.4 per nm² at 3.43–3.62 Å", "structure": {"cell_A": [[6.955, 0.0, 0.0], [-3.477, 18.069, 0.0], [0.0, 0.0, 50.4]], "symbols": "Rb Cl Cl Cl Pt Cl Cl Cl Rb Rb Cl Cl Cl Pt Cl Cl Cl Rb Rb Cl Cl Cl Pt Cl Cl Cl Rb Rb Cl Cl Cl Pt Cl Cl Cl Rb Rb Cl Cl Cl Pt Cl Cl Cl Rb Rb Cl Cl Cl Pt Cl Cl Cl Rb Rb Cl Cl Cl Pt Cl Cl Cl Rb Rb Cl Cl Cl Pt Cl Cl Cl Rb Rb Cl Cl Cl Pt Cl Cl Cl Rb Rb Cl Cl Cl Pt Cl Cl Cl Rb Rb Cl Cl Cl Pt Cl Cl Cl Rb Rb Cl Cl Cl Pt Cl Cl Cl Rb As As Nb Nb As As As As Nb Nb As As As As Nb Nb As As As As Nb Nb As As As As Nb Nb As As As As Nb Nb As As As As Nb Nb As As As As Nb Nb As As As As Nb Nb As As As As Nb Nb As As As As Nb Nb As As As As Nb Nb As As As As Nb Nb As As As As Nb Nb As As As As Nb Nb As As As As Nb Nb As As", "substrate_atoms": 108, "positions_from_the_learned_potential_A": [[0.01, 4.01, 7.49], [5.3, 0.96, 7.39], [3.48, 4.11, 7.39], [1.66, 0.96, 7.39], [0.0, 0.0, 8.73], [5.12, 5.08, 10.1], [0.0, 1.9, 10.1], [1.84, 5.07, 10.1], [3.48, 2.01, 10.2], [0.0, 0.0, 13.04], [1.83, 2.96, 13.11], [3.48, 0.1, 13.11], [5.13, 2.96, 13.11], [3.48, 2.01, 14.46], [5.13, 1.06, 15.81], [3.48, 3.91, 15.81], [1.83, 1.06, 15.81], [0.0, 4.02, 15.88], [3.48, 2.01, 18.72], [5.31, 4.97, 18.79], [0.0, 2.11, 18.79], [1.65, 4.97, 18.79], [-0.0, 4.02, 20.14], [1.65, 3.06, 21.48], [0.0, 5.92, 21.48], [5.31, 3.06, 21.48], [0.0, 0.0, 21.56], [-0.01, 4.01, 24.36], [5.33, 0.97, 24.44], [3.44, 4.16, 25.25], [1.63, 0.98, 24.44], [0.0, 0.0, 25.82], [5.19, 5.36, 27.96], [-0.01, 1.95, 27.18], [1.69, 5.37, 27.96], [3.49, 1.55, 26.97], [3.48, 10.04, 7.49], [1.82, 6.98, 7.39], [0.0, 10.14, 7.39], [5.14, 6.98, 7.39], [3.48, 6.02, 8.73], [1.64, 11.1, 10.1], [3.48, 7.92, 10.1], [-1.64, 11.1, 10.1], [0.0, 8.03, 10.2], [3.48, 6.02, 13.04], [-1.65, 8.98, 13.11], [-0.0, 6.13, 13.11], [1.65, 8.98, 13.11], [-0.0, 8.03, 14.46], [1.65, 7.08, 15.81], [0.0, 9.94, 15.81], [5.31, 7.08, 15.81], [3.48, 10.04, 15.88], [-0.0, 8.03, 18.72], [1.83, 10.99, 18.79], [3.48, 8.13, 18.79], [-1.83, 10.99, 18.79], [3.48, 10.04, 20.14], [5.13, 9.09, 21.48], [3.48, 11.94, 21.48], [1.83, 9.09, 21.48], [3.48, 6.02, 21.56], [3.47, 10.04, 24.33], [1.82, 6.93, 24.98], [-0.01, 10.14, 24.49], [5.07, 6.92, 24.98], [3.45, 6.14, 26.48], [1.67, 11.19, 27.17], [3.45, 8.2, 27.61], [-1.67, 11.21, 27.17], [-0.03, 8.37, 27.22], [0.01, 16.06, 7.49], [-1.65, 13.0, 7.39], [3.48, 16.16, 7.39], [1.66, 13.0, 7.39], [0.0, 12.05, 8.73], [-1.83, 17.12, 10.1], [0.0, 13.94, 10.1], [1.84, 17.12, 10.1], [3.48, 14.06, 10.2], [0.0, 12.05, 13.04], [1.83, 15.01, 13.11], [3.48, 12.15, 13.11], [-1.83, 15.01, 13.11], [3.48, 14.05, 14.46], [-1.83, 13.1, 15.81], [3.48, 15.96, 15.81], [1.83, 13.1, 15.81], [-0.0, 16.06, 15.88], [3.48, 14.05, 18.72], [-1.65, 17.01, 18.79], [0.0, 14.16, 18.79], [1.65, 17.01, 18.79], [-0.0, 16.06, 20.14], [1.65, 15.11, 21.48], [-0.0, 17.97, 21.48], [-1.65, 15.11, 21.48], [0.0, 12.05, 21.56], [0.0, 16.06, 24.26], [-1.64, 12.98, 24.39], [3.48, 16.2, 24.4], [1.65, 12.98, 24.39], [0.0, 12.09, 25.78], [-1.85, 17.07, 27.17], [0.01, 14.06, 27.03], [1.85, 17.06, 27.17], [3.48, 14.14, 26.86], [-1.78, 13.01, 43.01], [5.18, 0.34, 42.53], [-0.04, 2.19, 41.92], [3.44, 14.32, 41.45], [-1.78, 16.39, 41.13], [5.18, 3.58, 40.26], [-0.04, 0.9, 39.62], [3.44, 15.19, 38.96], [1.7, 17.2, 38.49], [1.7, 2.2, 37.94], [3.43, 13.27, 37.41], [-0.04, 0.43, 36.78], [-1.78, 15.93, 36.06], [5.17, 3.09, 35.41], [3.44, 14.16, 34.89], [3.43, 17.24, 34.34], [1.7, 1.18, 33.88], [1.7, 15.47, 33.22], [3.43, 12.77, 32.61], [3.44, 18.05, 31.7], [5.16, 2.03, 31.4], [-1.82, 14.18, 30.95], [3.43, 16.02, 30.32], [-0.04, 3.17, 29.8], [5.18, 3.98, 43.01], [1.7, 9.38, 42.53], [3.44, 11.23, 41.92], [3.44, 5.28, 41.45], [5.17, 7.36, 41.13], [1.7, 12.61, 40.26], [3.44, 9.94, 39.62], [3.44, 6.15, 38.96], [1.7, 8.16, 38.49], [-1.78, 11.24, 37.94], [3.43, 4.24, 37.41], [3.43, 9.47, 36.78], [5.17, 6.9, 36.06], [1.7, 12.12, 35.41], [3.44, 5.12, 34.89], [3.43, 8.18, 34.33], [-1.79, 10.19, 33.89], [1.7, 6.35, 33.16], [3.43, 3.86, 32.49], [3.44, 9.04, 31.76], [1.71, 11.08, 31.41], [5.14, 5.11, 30.66], [3.43, 7.01, 30.45], [3.43, 12.35, 29.84], [1.7, 13.01, 43.01], [1.7, 0.34, 42.53], [3.44, 2.19, 41.92], [-0.04, 14.32, 41.45], [1.7, 16.39, 41.13], [1.7, 3.58, 40.26], [3.44, 0.9, 39.62], [-0.04, 15.19, 38.96], [-1.78, 17.2, 38.49], [5.18, 2.2, 37.94], [-0.04, 13.27, 37.41], [3.43, 0.43, 36.78], [1.7, 15.93, 36.06], [1.7, 3.09, 35.41], [-0.04, 14.16, 34.89], [-0.04, 17.23, 34.34], [5.17, 1.18, 33.88], [-1.78, 15.47, 33.22], [-0.04, 12.74, 32.57], [-0.04, 18.01, 31.7], [1.71, 2.03, 31.4], [1.73, 14.18, 30.95], [-0.04, 15.99, 30.28], [3.44, 3.12, 29.79], [1.7, 3.98, 43.01], [-1.78, 9.38, 42.53], [-0.04, 11.23, 41.92], [-0.04, 5.28, 41.45], [1.7, 7.36, 41.13], [-1.78, 12.61, 40.26], [-0.04, 9.94, 39.62], [-0.04, 6.15, 38.96], [5.17, 8.16, 38.49], [1.7, 11.24, 37.94], [-0.04, 4.24, 37.41], [-0.04, 9.47, 36.78], [1.7, 6.9, 36.06], [-1.78, 12.12, 35.41], [-0.04, 5.12, 34.89], [-0.04, 8.18, 34.32], [1.7, 10.19, 33.89], [5.17, 6.35, 33.16], [-0.04, 3.85, 32.44], [-0.04, 9.01, 31.73], [-1.8, 11.08, 31.41], [1.73, 5.11, 30.66], [-0.04, 7.0, 30.35], [-0.05, 12.43, 29.93]], "relaxed_positions_A": [[0.01, 4.01, 7.49], [5.3, 0.96, 7.39], [3.48, 4.11, 7.39], [1.66, 0.96, 7.39], [0.0, 0.0, 8.73], [5.12, 5.08, 10.1], [0.0, 1.9, 10.1], [1.84, 5.07, 10.1], [3.48, 2.01, 10.2], [0.0, 0.0, 13.04], [1.83, 2.96, 13.11], [3.48, 0.1, 13.11], [5.13, 2.96, 13.11], [3.48, 2.01, 14.46], [5.13, 1.06, 15.81], [3.48, 3.91, 15.81], [1.83, 1.06, 15.81], [0.0, 4.02, 15.88], [3.48, 2.01, 18.72], [5.31, 4.97, 18.79], [0.0, 2.11, 18.79], [1.65, 4.97, 18.79], [0.0, 4.02, 20.14], [1.65, 3.06, 21.48], [0.0, 5.92, 21.48], [5.31, 3.06, 21.48], [0.0, 0.0, 21.56], [-0.0, 4.0, 24.46], [5.32, 0.94, 24.44], [3.47, 4.1, 24.61], [1.63, 0.93, 24.44], [-0.0, -0.04, 25.8], [5.12, 5.12, 27.31], [-0.0, 1.83, 27.21], [1.81, 5.13, 27.3], [3.48, 1.82, 26.96], [3.48, 10.04, 7.49], [1.82, 6.98, 7.39], [0.0, 10.14, 7.39], [5.14, 6.98, 7.39], [3.48, 6.02, 8.73], [1.64, 11.1, 10.1], [3.48, 7.92, 10.1], [-1.64, 11.1, 10.1], [0.0, 8.03, 10.2], [3.48, 6.02, 13.04], [-1.65, 8.98, 13.11], [0.0, 6.13, 13.11], [1.65, 8.98, 13.11], [0.0, 8.03, 14.46], [1.65, 7.08, 15.81], [0.0, 9.94, 15.81], [5.31, 7.08, 15.81], [3.48, 10.04, 15.88], [0.0, 8.03, 18.72], [1.83, 10.99, 18.79], [3.48, 8.13, 18.79], [-1.83, 10.99, 18.79], [3.48, 10.04, 20.14], [5.13, 9.09, 21.48], [3.48, 11.94, 21.48], [1.83, 9.09, 21.48], [3.48, 6.02, 21.56], [3.47, 10.02, 24.36], [1.84, 6.93, 24.5], [-0.0, 10.13, 24.43], [5.12, 6.92, 24.51], [3.47, 6.03, 25.92], [1.66, 11.12, 27.11], [3.47, 8.02, 27.15], [-1.67, 11.13, 27.1], [-0.0, 8.09, 27.07], [0.01, 16.06, 7.49], [-1.65, 13.0, 7.39], [3.48, 16.16, 7.39], [1.66, 13.0, 7.39], [0.0, 12.05, 8.73], [-1.83, 17.12, 10.1], [0.0, 13.94, 10.1], [1.84, 17.12, 10.1], [3.48, 14.06, 10.2], [0.0, 12.05, 13.04], [1.83, 15.01, 13.11], [3.48, 12.15, 13.11], [-1.83, 15.01, 13.11], [3.48, 14.05, 14.46], [-1.83, 13.1, 15.81], [3.48, 15.96, 15.81], [1.83, 13.1, 15.81], [0.0, 16.06, 15.88], [3.48, 14.05, 18.72], [-1.65, 17.01, 18.79], [0.0, 14.16, 18.79], [1.65, 17.01, 18.79], [0.0, 16.06, 20.14], [1.65, 15.11, 21.48], [0.0, 17.97, 21.48], [-1.65, 15.11, 21.48], [0.0, 12.05, 21.56], [-0.0, 16.07, 24.35], [-1.65, 12.98, 24.38], [3.47, 16.15, 24.39], [1.64, 12.98, 24.39], [-0.01, 12.05, 25.76], [-1.83, 17.07, 27.14], [-0.01, 13.99, 27.06], [1.82, 17.07, 27.14], [3.47, 14.1, 26.92], [-1.77, 13.04, 43.32], [5.18, 0.37, 42.84], [-0.04, 2.22, 42.23], [3.44, 14.35, 41.75], [-1.78, 16.42, 41.44], [5.18, 3.61, 40.57], [-0.04, 0.93, 39.92], [3.44, 15.21, 39.26], [1.7, 17.23, 38.8], [1.7, 2.23, 38.24], [3.44, 13.3, 37.72], [-0.04, 0.46, 37.08], [-1.78, 15.96, 36.36], [5.18, 3.12, 35.72], [3.44, 14.19, 35.19], [3.44, 17.25, 34.6], [1.7, 1.2, 34.14], [1.7, 15.43, 33.49], [3.44, 12.89, 32.82], [3.44, 18.07, 31.98], [5.18, 2.1, 31.65], [-1.77, 14.17, 31.12], [3.44, 16.02, 30.56], [-0.04, 3.33, 30.01], [5.18, 4.01, 43.32], [1.7, 9.4, 42.84], [3.44, 11.25, 42.23], [3.44, 5.31, 41.75], [5.18, 7.38, 41.44], [1.7, 12.64, 40.57], [3.44, 9.97, 39.92], [3.44, 6.18, 39.26], [1.7, 8.19, 38.8], [-1.77, 11.27, 38.24], [3.44, 4.26, 37.72], [3.44, 9.49, 37.08], [5.18, 6.92, 36.36], [1.7, 12.15, 35.72], [3.44, 5.15, 35.19], [3.44, 8.22, 34.61], [-1.78, 10.23, 34.16], [1.7, 6.39, 33.49], [3.44, 3.86, 32.81], [3.44, 9.03, 32.0], [1.7, 11.13, 31.67], [5.17, 5.16, 31.1], [3.44, 7.03, 30.56], [3.44, 12.33, 30.02], [1.7, 13.04, 43.32], [1.7, 0.37, 42.84], [3.44, 2.22, 42.23], [-0.04, 14.35, 41.75], [1.7, 16.42, 41.44], [1.7, 3.61, 40.57], [3.44, 0.93, 39.92], [-0.04, 15.21, 39.26], [-1.78, 17.23, 38.8], [5.18, 2.23, 38.24], [-0.04, 13.3, 37.72], [3.44, 0.46, 37.08], [1.7, 15.96, 36.36], [1.7, 3.12, 35.72], [-0.04, 14.19, 35.19], [-0.04, 17.25, 34.6], [5.18, 1.2, 34.14], [-1.78, 15.43, 33.49], [-0.04, 12.88, 32.82], [-0.04, 18.06, 31.98], [1.7, 2.1, 31.65], [1.7, 14.17, 31.12], [-0.04, 16.03, 30.52], [3.44, 3.33, 30.04], [1.7, 4.01, 43.32], [-1.77, 9.4, 42.84], [-0.04, 11.25, 42.23], [-0.04, 5.31, 41.75], [1.7, 7.38, 41.44], [-1.77, 12.64, 40.57], [-0.04, 9.97, 39.92], [-0.04, 6.18, 39.26], [5.18, 8.19, 38.8], [1.7, 11.27, 38.24], [-0.04, 4.26, 37.72], [-0.04, 9.49, 37.08], [1.7, 6.92, 36.36], [-1.78, 12.15, 35.72], [-0.04, 5.15, 35.19], [-0.04, 8.22, 34.61], [1.7, 10.23, 34.16], [5.18, 6.39, 33.49], [-0.04, 3.86, 32.8], [-0.04, 9.03, 32.01], [-1.77, 11.13, 31.67], [1.71, 5.16, 31.1], [-0.04, 7.04, 30.53], [-0.04, 12.33, 30.05]], "largest_force_eV_per_A": 0.036}, "notes_on_the_results": {"warnings": ["NbAs₂ has few states at its Fermi level, which its faces, strain or doping can therefore move, and it's calculated without spin–orbit coupling. On this k-mesh its slab shows a gap of 0.13 eV, within which that level is unsure, and the standard errors allow half of it."]}, "run_times": ["structure search with the learned potential PET-MAD and D3 (204 atoms): 540 s on 16 vCPUs (AMD EPYC).", "r²SCAN+rVV10 potentials and edges of a bulk crystal in our DFT code (9 atoms): 17 s on 16 vCPUs (Intel Xeon).", "HSE06 band edges of a bulk crystal in our DFT code (9 atoms): 9 s on 16 vCPUs (AMD EPYC).", "r²SCAN+rVV10 relaxation of a slab in our DFT code, 4 runs (96 to 204 atoms): 117 to 3,876 s each on 16 vCPUs (AMD EPYC).", "r²SCAN+rVV10 single point of a slab in our DFT code (204 atoms): 625 s on 60 vCPUs (Intel Xeon).", "r²SCAN+rVV10 single point of a slab in our DFT code, 2 runs (96 to 108 atoms): 73 to 139 s each on 16 vCPUs (AMD EPYC)."]}